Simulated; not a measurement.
{"formula": "Ni12AgSb3", "space_group": "P4/mmm", "property": "orbital make-up of the electronic states", "method": {"name": "r²SCAN, with Löwdin's projections of the states", "program": "our DFT code", "known_error": "In our tests on 61 crystals, our DFT code and VASP agreed within 0.05 eV on a centre and 1 point on a share nine times in ten, but another choice of orbitals often changes a share by 10 to 60% of itself, and typically moves a centre by 0.1 eV, or by 0.3 for an early metal's d and 0.7 for a metal's p."}, "notes": ["Our DFT code projects the states on free atoms' orbitals, made orthogonal by Löwdin's method, and our own script averages over energy, so counts and shares are approximate.", "A shell's centre is the mean energy of the middle 80% of its filled states, over all its element's atoms, and its marks are the means around their 10% and 90% points. Its count includes its share of the bonds, so a formally empty shell has one too.", "Energies are from the Fermi level, and states are counted down to −12 eV, or −17 for Sb 5s and Sb 5p. A shell may have gaps between its marks, so its centre is a mean and needn't be a level. Weight in a distant band can pull a mark far out, and the centre too.", "Densities of states are of both spins, and are converged to about 5%, except beside narrow peaks and in dips. Those at the Fermi level are averaged over about 0.1 eV, so beside a steep edge they take in its tail.", "The rest of the states lies in shells that aren't named, such as most elements' outer s, or in no orbital, as between the atoms. Most metals' empty p shells aren't projected on, so their neighbours' counts and shares take in part of that weight.", "These states are calculated without spin–orbit coupling, which would split Sb 5p.", "The remaining notes are on the crystal's structure and ground state.", "r²SCAN can give a metal moments that are too large, or that the real one lacks, and can choose the wrong order."], "caution": "The crystal's structure or ground state is in some doubt; see the notes after the results.", "structure": {"cell": {"a": 3.691, "c": 14.64}, "sites": [["Ni", "1a", 0, 0, 0], ["Ni", "1b", 0, 0, 0.5], ["Ni", "2g", 0, 0, 0.2537], ["Ni", "4i", 0, 0.5, 0.1238], ["Ni", "4i", 0, 0.5, 0.3748], ["Ag", "1c", 0.5, 0.5, 0], ["Sb", "1d", 0.5, 0.5, 0.5], ["Sb", "2h", 0.5, 0.5, 0.2446]], "relaxed_in": "r²SCAN", "starting_structure": "a guess, made by putting other elements into a known structure and scaling its cell"}, "values": {"filled_shells": {"Ni 3d": {"electrons_per_atom": 8.9, "centre_eV": -1.91, "lower_mark_eV": -3.8, "upper_mark_eV": -0.7}, "Ag 4d": {"electrons_per_atom": 9.8, "centre_eV": -5.24, "lower_mark_eV": -6.1, "upper_mark_eV": -2.6}, "Sb 5s": {"electrons_per_atom": 1.6, "centre_eV": -11.01, "lower_mark_eV": -12.7, "upper_mark_eV": -4.5}, "Sb 5p": {"electrons_per_atom": 3.5, "centre_eV": -5.44, "lower_mark_eV": -7.5, "upper_mark_eV": -2.6}}, "states_at_the_fermi_level_per_eV_per_atom": 0.49, "mean_states_per_eV_per_atom_in_ranges_from_the_fermi_level": {"−1.5 to 0 eV": 1.97, "−0.3 to 0 eV": 0.52, "0 to 0.3 eV": 0.74, "0 to 1.5 eV": 0.48}, "shares_at_the_fermi_level_percent": {"Ni 3d": 84, "Sb 5p": 8, "Ag 4d": 1, "Sb 5s": 1, "the rest": 6}, "states_at_the_fermi_level_per_eV_per_atom_of_its_element": {"Ni 3d": 0.55, "Ag 4d": 0.1, "Sb 5s": 0.022, "Sb 5p": 0.21}}, "ground_state": {"method": "r²SCAN", "program": "our DFT code", "energy_above_hull_meV_per_atom": 84, "magnetic_order": "ferromagnetic", "kind_of_order_is_decided_in_this_method": false}, "notes_on_the_results": {"notes": ["Within 1.5 eV of the Fermi level the density of states, per eV and atom and averaged over about 0.1 eV, is highest (3.58) at −1.40 eV. It stays above half of that from −1.73 to −0.83 eV, which reaches beyond those 1.5 eV. Within 1.5 eV of the Fermi level it is lowest (0.28) at the upper end of that range.", "The remaining notes are on the crystal's structure and ground state.", "The magnetic order is undecided, since the lowest states are too close to rank with confidence."]}, "run_times": {"this_property": ["Our DFT code, r²SCAN single point with density of states (16 atoms, 300 k-points, 1,620-point k-mesh for the density of states, spin-polarised): 2.5 min on 16 vCPUs (Intel Xeon)."]}}